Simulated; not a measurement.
{"material": "amorphous Si₈₀Y₁₅Ti₅ oxynitride with 38% N", "family": "silicate, aluminate and oxynitride glasses", "design": {"Al": 0, "Mg": 0, "Sr": 0, "La": 0, "Y": 15, "Sc": 0, "Ta": 0, "Ti": 5, "nitrogen": 38}, "nominal_atomic_percent": {"Si": 30.56, "Y": 5.73, "Ti": 1.91, "O": 38.31, "N": 23.48}, "method": "One small cell of this glass, which a learned potential quenched from the melt. r²SCAN in the DFT code relaxed the atoms without spin, in a cell whose volume the potential had set, and HSE06 was run on the result. A gap lies between a cell's highest filled and lowest empty levels at Γ, so tail and defect states count. The formation energy is from the elements' crystals and O₂ and N₂ molecules, with no correction. The quench is many orders of magnitude faster than any real melt's, and the glass has no hydrogen or pores, so a deposited film may be denser or lighter. This composition may crystallise, unmix or lose nitrogen when it is really melted.", "check_against_measurements": "None of these values has been checked against measurements.", "atoms_in_the_cell": {"N": 19, "O": 31, "Si": 24, "Ti": 2, "Y": 5}, "shows_crystalline_order": false, "formation_energy_ev_per_atom": -2.281, "r2scan_gap_ev": 2.302, "hse06_gap_ev": 3.465, "relaxation": {"converged": true, "steps": 9, "energy_change_ev": -0.152, "largest_force_left_ev_per_angstrom": 0.044}, "structure_from_the_learned_potential": {"cubic_cell_side_angstrom": 10.121, "positions_angstrom": {"N": [[4.171, 9.824, 5.968], [4.595, 4.525, 1.055], [7.54, 0.501, 4.076], [2.096, 5.187, 2.125], [7.634, 5.612, 6.798], [8.004, 0.87, 9.374], [9.687, 5.69, 4.836], [5.516, 10.033, 8.486], [6.604, 9.987, 1.426], [9.217, 9.188, 0.549], [5.912, 4.864, 8.591], [3.3, 9.633, 2.858], [5.138, 7.349, 7.164], [8.701, 1.689, 1.867], [5.638, 3.667, 5.44], [5.317, 2.239, 9.376], [3.029, 2.471, 6.107], [7.485, 2.309, 7.487], [0.108, 1.198, 4.375]], "O": [[3.743, 9.219, 0.111], [3.524, 5.185, 6.267], [7.187, 7.457, 8.843], [3.523, 1.339, 0.77], [5.114, 1.526, 2.992], [1.579, 0.275, 6.286], [9.461, 7.042, 2.305], [8.407, 3.099, 4.189], [0.045, 1.768, 7.781], [6.906, 9.189, 6.453], [0.159, 7.06, 9.707], [9.831, 7.186, 7.209], [3.05, 0.834, 8.298], [5.538, 9.07, 3.862], [9.35, 4.275, 2.07], [3.616, 4.112, 3.97], [6.824, 7.11, 1.846], [3.541, 7.47, 4.864], [2.51, 5.675, 9.589], [1.49, 8.127, 1.567], [7.624, 5.358, 3.46], [2.482, 2.248, 2.782], [2.359, 7.183, 7.305], [9.152, 3.288, 9.713], [9.236, 9.47, 5.978], [1.04, 8.644, 4.364], [0.866, 3.847, 3.989], [6.968, 3.641, 0.969], [3.835, 7.132, 1.384], [7.91, 7.923, 4.249], [0.308, 4.827, 7.314]], "Si": [[8.167, 0.32, 0.906], [3.967, 3.752, 5.579], [6.525, 1.34, 8.599], [8.817, 1.576, 3.618], [3.998, 9.028, 4.404], [7.912, 6.912, 2.975], [9.176, 4.494, 3.725], [8.582, 3.237, 1.114], [3.669, 6.788, 6.433], [10.078, 7.873, 0.996], [0.511, 9.91, 5.154], [8.861, 2.149, 8.562], [3.246, 5.537, 0.954], [3.054, 0.868, 6.67], [5.591, 3.865, 9.989], [3.583, 1.174, 2.352], [6.475, 6.341, 7.879], [9.311, 5.833, 6.459], [6.221, 0.201, 3.014], [5.371, 9.103, 7.034], [3.04, 8.592, 1.465], [7.839, 9.289, 5.112], [2.227, 3.828, 3.074], [4.166, 0.766, 9.481]], "Ti": [[6.642, 3.935, 6.943], [1.206, 6.201, 8.382]], "Y": [[1.272, 6.686, 3.729], [5.806, 3.994, 3.067], [8.917, 8.8, 8.343], [0.77, 2.73, 6.006], [5.829, 8.155, 0.352]]}}, "structure_relaxed_by_dft": {"cubic_cell_side_angstrom": 10.121, "positions_angstrom": {"N": [[4.135, 9.78, 5.987], [4.586, 4.533, 1.005], [7.539, 0.515, 4.078], [2.089, 5.173, 2.1], [7.657, 5.624, 6.801], [8.0, 0.858, 9.389], [9.693, 5.724, 4.83], [5.51, 10.014, 8.494], [6.587, 9.973, 1.45], [9.191, 9.187, 0.59], [5.918, 4.842, 8.549], [3.323, 9.609, 2.844], [5.135, 7.328, 7.188], [8.656, 1.708, 1.882], [5.653, 3.696, 5.419], [5.31, 2.221, 9.372], [3.053, 2.454, 6.08], [7.47, 2.333, 7.53], [0.139, 1.168, 4.335]], "O": [[3.741, 9.209, 0.095], [3.493, 5.17, 6.266], [7.197, 7.456, 8.849], [3.499, 1.339, 0.769], [5.084, 1.516, 3.006], [1.56, 0.317, 6.3], [9.45, 7.027, 2.297], [8.483, 3.096, 4.267], [0.034, 1.799, 7.789], [6.885, 9.179, 6.434], [0.144, 7.124, 9.678], [9.844, 7.213, 7.211], [3.057, 0.848, 8.296], [5.545, 9.067, 3.878], [9.358, 4.266, 2.093], [3.624, 4.121, 3.948], [6.78, 7.091, 1.893], [3.583, 7.426, 4.838], [2.487, 5.693, 9.566], [1.476, 8.147, 1.564], [7.632, 5.343, 3.471], [2.46, 2.232, 2.798], [2.356, 7.2, 7.265], [9.143, 3.293, 9.726], [9.239, 9.472, 5.958], [1.123, 8.62, 4.435], [0.914, 3.904, 4.022], [6.95, 3.662, 0.962], [3.82, 7.127, 1.377], [7.914, 7.935, 4.238], [0.314, 4.863, 7.296]], "Si": [[8.138, 0.332, 0.918], [3.984, 3.746, 5.557], [6.523, 1.325, 8.599], [8.831, 1.577, 3.621], [4.003, 8.998, 4.404], [7.9, 6.904, 2.985], [9.182, 4.501, 3.741], [8.563, 3.254, 1.117], [3.679, 6.767, 6.43], [10.074, 7.876, 1.003], [0.529, 9.899, 5.148], [8.854, 2.152, 8.58], [3.228, 5.532, 0.931], [3.055, 0.87, 6.671], [5.594, 3.857, 9.953], [3.562, 1.162, 2.35], [6.495, 6.335, 7.878], [9.314, 5.877, 6.45], [6.204, 0.212, 3.035], [5.362, 9.08, 7.045], [3.032, 8.588, 1.44], [7.836, 9.295, 5.114], [2.225, 3.819, 3.059], [4.167, 0.779, 9.482]], "Ti": [[6.694, 3.935, 6.912], [1.211, 6.218, 8.343]], "Y": [[1.278, 6.659, 3.733], [5.779, 4.023, 3.045], [8.958, 8.786, 8.411], [0.781, 2.7, 5.988], [5.829, 8.144, 0.366]]}}, "run_times": ["a learned potential's quench at 7 K/ps in LAMMPS, 4 melts to a run, 4 runs (398 to 403 atoms): 3,973 to 6,467 s each on 4 vCPUs (AMD EPYC).", "a learned potential's quench of 6 small cells in LAMMPS (81 atoms): 376 s on 4 vCPUs (AMD EPYC).", "r²SCAN relaxation, 6 runs (76 to 81 atoms): 21 to 62 s each on 16 vCPUs (AMD EPYC, Intel Xeon).", "r²SCAN single point, 6 runs (76 to 81 atoms): 6 to 11 s each on 16 vCPUs (AMD EPYC, Intel Xeon).", "HSE06 single point, 6 runs (76 to 81 atoms): 12 to 38 s each on 16 vCPUs (AMD EPYC, Intel Xeon)."]}